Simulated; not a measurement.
{"property": "segregation of a dopant, solute or vacancy to a planar fault", "host": "Ta", "host_structure": "bcc", "fault": "coherent twin boundary on (1 1 2)", "guest": "interstitial B", "series": ["Interstitials at the coherent twin boundary on (1 1 2) in bcc Ta"], "definition": "A segregation energy is that of the cell with the guest at a site, less that with it at the reference, 7.4 Å from the fault's middle. A negative one means that the fault binds the guest. The crystal is mirrored across the boundary. As the clean fault relaxed, its two sides moved 0.5 Å sideways from the ideal structure's.", "method": "r²SCAN, with plane waves and PAW, in a fixed periodic cell of 156 sites, in which the faults lie 18 Å apart and the guest 9.3 Å from its images. The learned potential PET-MAD, which knows no charge, relaxed 18 starts, in the empty spheres near the fault and far from it. r²SCAN relaxed every atom from 5 starts, among them the potential's lowest forms, keeping each start's symmetry, with each grain's centre held sideways. The plane waves faded out smoothly about a cutoff of 330 eV, with Gaussian smearing of 0.2 eV, and energies are taken to zero width. It was relaxed on 4×4×1 k-points, and its energy is on 7×6×2 (generalised). The DFT code's search for lower electronic states ran on each final structure, on the coarser mesh, and included magnetic ones. PBEsol and RPBE repeated the main sites as single points on r²SCAN's structures, at 300 and 300 eV. The structures were scaled by 0.993 for PBEsol and 1.010 for RPBE, which brings the pure host to that functional's own volume. There is no spin–orbit coupling, and no vibration or temperature. Neighbours are listed out to 3.49 Å, or to 1.22 times the nearest one's distance if that is more.", "known_errors": "These segregation energies haven't been checked against measurements. Wider or longer cells, or denser k-meshes, moved the energies of ten substitutional solutes in nonmagnetic elemental metals by 0.005 eV (5%) on average, and at most by 0.02. Larger cells weren't tried in compounds. A search with three times the starts and no symmetry changed one of 13 cases drawn at random, none of them an interstitial, by over 0.01 eV. That was Ni in TiN, by 0.06, which can leave its site in several directions. A metal's expansion is an estimate, corrected by the finer mesh's stress and a guessed stiffness, and can differ by 0.05 Å from its relaxed structure's.", "doubts": ["This cell is narrow for an interstitial's strain in a bcc metal, and no wider one was tried.", "Some of these results are doubtful; see the notes after them."], "segregation_energy_on_the_lowest_site_found_in_the_fault's_own_layers_eV": {"r2SCAN": -0.562, "PBEsol": -0.573, "RPBE": -0.532}, "sites": [{"height_ang": -0.65, "segregation_energy_eV": {"r2SCAN": -0.562, "PBEsol": -0.573, "RPBE": -0.532}, "r2SCAN": {"neighbours_ang": "1 Ta at 2.122, 1 Ta at 2.152, 1 Ta at 2.207, 1 Ta at 2.215, 2 Ta at 2.302, 2 Ta at 3.475", "bader_charge_e": -1.8, "segregation_on_the_coarser_mesh_eV": -0.574}}, {"height_ang": 1.31, "r2SCAN": {"neighbours_ang": "1 Ta at 2.104, 1 Ta at 2.123, 1 Ta at 2.250, 1 Ta at 2.257, 1 Ta at 2.283, 1 Ta at 2.302, 1 Ta at 3.339", "bader_charge_e": -1.76, "segregation_on_the_coarser_mesh_eV": -0.2}}, {"height_ang": -2.7, "r2SCAN": {"neighbours_ang": "2 Ta at 2.107, 1 Ta at 2.249, 3 Ta at 2.271", "bader_charge_e": -1.78, "segregation_on_the_coarser_mesh_eV": 0.163}}, {"height_ang": -4.76, "segregation_energy_eV": {"r2SCAN": 0.028}, "r2SCAN": {"neighbours_ang": "2 Ta at 2.106, 1 Ta at 2.254, 1 Ta at 2.259, 2 Ta at 2.273", "bader_charge_e": -1.8, "segregation_on_the_coarser_mesh_eV": 0.02}}, {"height_ang": -7.44, "role": "the reference", "stands_at_eV": 0.0, "r2SCAN": {"neighbours_ang": "2 Ta at 2.106, 1 Ta at 2.254, 1 Ta at 2.259, 2 Ta at 2.268", "bader_charge_e": -1.81}}], "relaxation_volume_at_the_reference_from_the_cell's_pressure_r2SCAN_ang3": 10.0, "clean_fault_r2SCAN": {"energy_mJ_per_m2": 255, "expansion_along_the_normal_ang": 0.04, "volume_for_each_site_ang3": 18.09}, "perfect_crystal_r2SCAN": {"space_group": "Im-3m (229)", "unstrained_cell_to_which_the_indices_refer": {"a_ang": 3.305, "b_ang": 3.305, "c_ang": 3.305, "alpha": 90.0, "beta": 90.0, "gamma": 90.0}, "bulk_modulus_at_fixed_shape_and_sites_GPa": 200}, "structures_r2SCAN": {"about": "The atoms are those nearest the guest, in Å from it, with z along the fault's normal.", "cell_ang": [[0.0, -9.348, 0.0], [8.587, 4.674, 0.0], [0.0, 0.0, 35.15]], "at_a_height_of_-0.65_ang": ["B 0.000 0.000 0.000", "Ta -1.351 0.000 1.636", "Ta 1.350 0.000 -1.676", "Ta -1.665 0.000 -1.450", "Ta 1.743 0.000 1.366", "Ta 0.271 -2.285 -0.044", "Ta 0.271 2.285 -0.044", "Ta -2.593 2.313 -0.012", "Ta -2.593 -2.313 -0.012", "Ta -0.321 -2.360 2.771", "Ta -0.321 2.360 2.771", "Ta -0.741 2.333 -2.772", "Ta -0.741 -2.333 -2.772", "Ta 3.147 -2.333 -0.037", "Ta 3.147 2.333 -0.037", "Ta 0.658 0.000 4.065", "Ta 0.200 0.000 -4.198", "Ta 2.141 -2.389 -2.793", "Ta 2.141 2.389 -2.793", "Ta -4.140 0.000 1.359", "Ta 4.119 0.000 -1.438", "Ta 2.532 -2.343 2.738", "Ta 2.532 2.343 2.738", "Ta -2.270 0.000 4.175", "Ta -3.194 2.330 2.763", "Ta -3.194 -2.330 2.763", "Ta -2.656 0.000 -4.134", "Ta -1.157 -4.674 1.333", "Ta 1.151 4.674 -1.441", "Ta -3.593 2.316 -2.754"], "at_the_reference": ["B 0.000 0.000 0.000", "Ta 1.227 0.000 -1.711", "Ta -1.240 0.000 1.703", "Ta 1.826 0.000 1.321", "Ta -1.836 0.000 -1.316", "Ta -0.004 2.268 0.006", "Ta -0.004 -2.268 0.006", "Ta -0.905 2.327 -2.723", "Ta -0.905 -2.327 -2.723", "Ta 2.869 -2.332 -0.021", "Ta 0.883 -2.329 2.732", "Ta 2.869 2.332 -0.021", "Ta 0.883 2.329 2.732", "Ta -2.874 2.328 0.027", "Ta -2.874 -2.328 0.027", "Ta 1.988 -2.410 -2.775", "Ta 1.988 2.410 -2.775", "Ta 0.027 0.000 -4.183", "Ta -0.066 0.000 4.185", "Ta -2.008 2.404 2.780", "Ta -2.008 -2.404 2.780", "Ta 3.963 0.000 -1.379", "Ta -3.978 0.000 1.386", "Ta 2.780 0.000 4.076", "Ta -2.814 0.000 -4.067", "Ta 0.972 4.674 -1.363", "Ta -0.988 -4.674 1.374", "Ta 2.938 0.000 -4.120", "Ta -2.972 0.000 4.126", "Ta 3.729 -2.310 2.725"]}, "notes_on_the_results": {"doubts": ["Octahedral voids that are alike in the perfect crystal probably differ in this cell by their direction. For N and O in Mo, two such voids far from the twin differ by 0.04 eV in r²SCAN, which is 3% of the main value but can exceed a lesser site's whole energy."]}, "run_times": ["r²SCAN relaxation of the perfect crystal, in the DFT code (1 atoms): 18 s on 8 vCPUs (AMD EPYC).", "a search of a boundary's structures on the learned potential PET-MAD (26 atoms): 58 s on 16 vCPUs (AMD EPYC).", "r²SCAN relaxation of a fault, with single points of it and of the perfect crystal, in the DFT code, in which at least one calculation stopped for want of memory (26 atoms): 2,275 s on 16 vCPUs (AMD EPYC).", "a search of a guest's sites and forms on the learned potential PET-MAD (156 atoms): 62 s on 16 vCPUs (Intel Xeon).", "r²SCAN runs of the wide cell without a guest, in the DFT code, 2 runs (156 atoms): 256 to 1,662 s each on 16 vCPUs (AMD EPYC).", "r²SCAN relaxation and single point of a guest at one site, in the DFT code, 5 runs (157 atoms): 94 to 125 s each on one H100.", "PBEsol search for the perfect crystal's volume, in the DFT code (1 atoms): 7 s on 8 vCPUs (AMD EPYC).", "PBEsol single points on r²SCAN's structures, in the DFT code, 2 runs (157 atoms): 40 s each on one H100.", "RPBE search for the perfect crystal's volume, in the DFT code (1 atoms): 6 s on 8 vCPUs (AMD EPYC).", "RPBE single points on r²SCAN's structures, in the DFT code, 2 runs (157 atoms): 42 to 50 s each on one H100."]}